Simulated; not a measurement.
{"property": "segregation of a dopant, solute or vacancy to a planar fault", "host": "ZnS", "host_structure": "zinc-blende", "fault": "intrinsic stacking fault on (1 1 1)", "guest": "Mg on a site of Zn, neutral", "series": ["Guests on sites of Zn at the intrinsic stacking fault on (1 1 1) in zinc-blende ZnS"], "definition": "A segregation energy is that of the cell with the guest at a site, less that with it at the reference, 12.1 Å from the fault's middle. A negative one means that the fault binds the guest. The record is for this charge alone, which needn't be the stable one.", "method": "r²SCAN, with plane waves and PAW, in a fixed periodic cell of 192 sites, in which the faults lie 25 Å apart and the guest 13.2 Å from its images. The learned potential PET-MAD, which knows no charge, relaxed 24 starts, with the guest or its neighbours pushed off each site. r²SCAN relaxed every atom, from each ideal site, shaken and without symmetry. The plane waves faded out smoothly about a cutoff of 360 eV, with Gaussian smearing of 0.01 eV, and energies are taken to zero width. The k-mesh was 2×2×1, shifted off Γ. The DFT code's search for lower electronic states ran on each final structure, and included magnetic ones. HSE06 and PBEsol repeated the main sites as single points on r²SCAN's structures, at 300 and 300 eV. The structures were scaled by 0.994 for PBEsol, which brings the pure host to that functional's own volume. There is no spin–orbit coupling, and no vibration or temperature. Neighbours are listed out to 2.85 Å, or to 1.22 times the nearest one's distance if that is more.", "known_errors": "No segregation energy has been checked against a measurement. Wider or longer cells moved ten guests' energies by 0.003 eV (3%) on average, and at most by 0.019. A search with about three times the starts, and harder shakes, changed one of 32 cases drawn at random by over 0.01 eV: an interstitial H, by 0.08. None of those guests had a lone pair.", "segregation_energy_on_the_site_nearest_the_fault's_middle_eV": {"r2SCAN": -0.025, "HSE06": -0.021, "PBEsol": -0.026}, "agreement": "The methods agree on the sign. They span 0.005, or 21% of their mean size.", "sites": [{"height_ang": 0.39, "segregation_energy_eV": {"r2SCAN": -0.025, "HSE06": -0.021, "PBEsol": -0.026}, "r2SCAN": {"without_the_guest": {"stacking": "hexagonal", "neighbours_ang": "4 S at 2.337", "bader_charge_e": 0.98}, "neighbours_ang": "3 S at 2.419, 1 S at 2.426", "move_off_the_site_ang": 0.01, "bader_charge_e": 1.67, "gap_on_a_mesh_that_misses_the_band_edges_eV": 3.35}}, {"height_ang": -2.73, "segregation_energy_eV": {"r2SCAN": -0.011, "HSE06": -0.009, "PBEsol": -0.011}, "r2SCAN": {"without_the_guest": {"stacking": "hexagonal", "neighbours_ang": "4 S at 2.337", "bader_charge_e": 0.97}, "neighbours_ang": "4 S at 2.418", "move_off_the_site_ang": 0.0, "bader_charge_e": 1.67, "gap_on_a_mesh_that_misses_the_band_edges_eV": 3.35}}, {"height_ang": 3.51, "segregation_energy_eV": {"r2SCAN": -0.015}, "r2SCAN": {"without_the_guest": {"stacking": "cubic", "neighbours_ang": "4 S at 2.334", "bader_charge_e": 0.97}, "neighbours_ang": "3 S at 2.417, 1 S at 2.424", "move_off_the_site_ang": 0.02, "bader_charge_e": 1.67, "gap_on_a_mesh_that_misses_the_band_edges_eV": 3.35}}, {"height_ang": -5.85, "segregation_energy_eV": {"r2SCAN": -0.001}, "r2SCAN": {"without_the_guest": {"stacking": "cubic", "neighbours_ang": "4 S at 2.334", "bader_charge_e": 0.97}, "neighbours_ang": "4 S at 2.416", "move_off_the_site_ang": 0.0, "bader_charge_e": 1.67, "gap_on_a_mesh_that_misses_the_band_edges_eV": 3.35}}, {"height_ang": 9.73, "segregation_energy_eV": {"r2SCAN": 0.0}, "r2SCAN": {"without_the_guest": {"stacking": "cubic", "neighbours_ang": "4 S at 2.334", "bader_charge_e": 0.97}, "neighbours_ang": "4 S at 2.417", "move_off_the_site_ang": 0.0, "bader_charge_e": 1.67, "gap_on_a_mesh_that_misses_the_band_edges_eV": 3.34}}, {"height_ang": -12.07, "role": "the reference", "stands_at_eV": 0.0, "r2SCAN": {"without_the_guest": {"stacking": "cubic", "neighbours_ang": "4 S at 2.334", "bader_charge_e": 0.97}, "neighbours_ang": "4 S at 2.417", "move_off_the_site_ang": 0.0, "bader_charge_e": 1.67, "gap_on_a_mesh_that_misses_the_band_edges_eV": 3.35}}], "change_in_the_fault's_energy_for_each_percent_of_those_sites_mJ_per_m2": {"about": "It's an estimate for dilute guests spread at random, with no segregation. One part sums the energies on the 4 atomic planes of Zn nearest the fault, and is uncertain by about 0.3, from the reference alone. The other is from the fault's own stress, as each per cent changes the lattice by +0.05%, taken as alike along all axes.", "r2SCAN": -0.5, "its_parts": {"from_the_sites": -0.7, "from_the_lattice": 0.1}}, "relaxation_volume_at_the_reference_from_the_cell's_pressure_r2SCAN_ang3": 5.9, "clean_fault_r2SCAN": {"energy_mJ_per_m2": 12.4, "expansion_along_the_normal_ang": 0.019, "volume_for_each_site_ang3": 19.59}, "perfect_crystal_r2SCAN": {"space_group": "F-43m (216)", "unstrained_cell_to_which_the_indices_refer": {"a_ang": 5.39, "b_ang": 5.39, "c_ang": 5.39, "alpha": 90.0, "beta": 90.0, "gamma": 90.0}, "bulk_modulus_at_fixed_shape_and_sites_GPa": 79, "unstrained_gap_eV": 2.71}, "structures_r2SCAN": {"about": "The atoms are those nearest the guest, in Å from it, with z along the fault's normal.", "cell_ang": [[11.435, -6.602, 0.0], [0.0, 13.203, 0.0], [0.0, 0.0, 24.915]], "at_a_height_of_0.39_ang": ["Mg 0.000 0.000 0.000", "S -1.977 -1.142 -0.798", "S 0.000 2.283 -0.797", "S 1.977 -1.142 -0.798", "S 0.000 0.000 2.426", "Zn -1.922 -1.110 -3.127", "Zn 0.000 2.220 -3.127", "Zn 1.922 -1.110 -3.127", "Zn 3.838 -0.004 0.015", "Zn -3.838 -0.004 0.015", "Zn -1.916 3.326 0.015", "Zn 1.916 3.326 0.015", "Zn -1.923 -3.322 0.015", "Zn 1.923 -3.322 0.015", "Zn -1.915 -1.106 3.153", "Zn 0.000 2.212 3.153", "Zn 1.916 -1.106 3.153", "S 0.000 0.000 -3.879"], "at_the_reference": ["Mg 0.000 0.000 0.000", "S 1.972 1.139 -0.808", "S 0.000 -2.277 -0.808", "S -1.972 1.139 -0.808", "S 0.000 0.000 2.418", "Zn 1.921 3.321 -0.003", "Zn 3.836 0.003 -0.003", "Zn -1.915 -3.324 -0.003", "Zn 1.915 -3.324 -0.002", "Zn -3.836 0.003 -0.003", "Zn -1.921 3.320 -0.002", "Zn -1.918 -1.107 3.137", "Zn 1.917 -1.107 3.137", "Zn 0.000 2.214 3.137", "Zn 1.922 1.109 -3.136", "Zn 0.000 -2.219 -3.136", "Zn -1.921 1.109 -3.136"]}, "run_times": ["r²SCAN relaxation of the perfect crystal, in the DFT code (2 atoms): 7 s on 8 vCPUs (AMD EPYC).", "r²SCAN relaxation of a fault, with single points of it and of the perfect crystal, in the DFT code (16 atoms): 29 s on 16 vCPUs (AMD EPYC).", "a search of a guest's sites and forms on the learned potential PET-MAD (192 atoms): 82 s on 16 vCPUs (AMD EPYC).", "r²SCAN runs of the wide cell without a guest, in the DFT code, 2 runs (192 atoms): 29 to 81 s each on 16 vCPUs (AMD EPYC, AMD EPYC 9755).", "r²SCAN relaxation and single point of a guest at one site, in the DFT code, 6 runs (192 atoms): 380 to 432 s each on 16 vCPUs (AMD EPYC 9755).", "HSE06 single points on r²SCAN's structures, in the DFT code (192 atoms): 51 s on one H100.", "PBEsol search for the perfect crystal's volume, in the DFT code (2 atoms): 4 s on 8 vCPUs (AMD EPYC).", "PBEsol single points on r²SCAN's structures, in the DFT code, 3 runs (192 atoms): 178 to 198 s each on 16 vCPUs (AMD EPYC 9755)."]}